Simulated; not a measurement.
{"formula": "Ba3Ag2Zn9", "space_group": "Immm", "property": "Bader charges", "method": {"name": "r²SCAN, with Bader's analysis of the density", "program": "our DFT code", "known_error": "In our tests on over 100 crystals, our DFT code's and VASP's mean charges of an element differed by 0.01 e in the median, and by about 0.3 e at most, in perchlorates, where our DFT code's match a calculation with all the electrons."}, "notes": ["Sites are numbered by element in the order of the structure's list, and are given only where an element's atoms differ by 0.05 e or more.", "A Bader charge is not an oxidation state: in a salt it's usually smaller, and in an alloy it also counts how the atoms share the space.", "Our own script averages the atoms' charges, and gives any maximum of the density on a bond between two like atoms of a non-metal or metalloid to those atoms.", "Electrons between the atoms, as in an electride, count as an atom's unless the density has a maximum there."], "caution": "The crystal's structure or ground state is in some doubt; see the notes after the results.", "values": {"mean_charges_e": {"Ba": 1.19, "Ag": -0.6, "Zn": -0.26}, "charges_of_unlike_sites_e": {"Ba1": 1.24, "Ba2": 1.17, "Zn1": -0.37, "Zn2": -0.19, "Zn3": -0.31}, "mean_basin_volumes_Å3": {"Ba": 29.2, "Ag": 24.5, "Zn": 21.0}}, "structure": {"cell": {"a": 4.544, "b": 11.173, "c": 12.842}, "sites": [["Ba", "2a", 0, 0, 0], ["Ba", "4i", 0, 0, 0.3039], ["Ag", "4h", 0, 0.2508, 0.5], ["Zn", "2d", 0.5, 0, 0.5], ["Zn", "8l", 0, 0.2922, 0.1037], ["Zn", "8l", 0, 0.301, 0.3025]], "relaxed_in": "r²SCAN", "starting_structure": "a guess, made by putting other elements into a known structure and scaling its cell"}, "ground_state": {"method": "r²SCAN", "program": "our DFT code", "energy_above_hull_meV_per_atom": 101, "magnetic_order": "none"}, "notes_on_the_results": {"notes": ["The remaining notes are on the crystal's structure and ground state.", "The crystal's relaxation moved far from the starting structure."]}, "run_times": {"this_property": ["Our DFT code, r²SCAN single point with Bader charges (14 atoms, 288 k-points): 11 s on 16 vCPUs (AMD EPYC)."]}}